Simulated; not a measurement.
{"material": "Fm-3m CaF₂(111) on Fm-3m CaO(100)", "family": "junctions of semiconductors and insulators", "design": {"substrate": "CaO", "film": "CaF2", "fit": 1}, "method": "One abrupt interface between two stoichiometric slabs in vacuum, at 0 K, with the film strained to the substrate. Indices are on the axes of each space group's standard setting. Each crystal was relaxed beforehand in r²SCAN+rVV10 in VASP. The learned potential PET-MAD ranked its faces and endings, and with D3 chose the arrangement, and but for magnetic metals and some other magnets set the film's thinning and inner displacements and each slab's far face, which DFT holds as they are. r²SCAN+rVV10 in our DFT code (PAW, 480 eV, dipole correction) relaxed up to 6 Å on each side of the interface, and the same atoms of each slab alone, for up to three pairs of endings. The values are those of the pair with the highest work of separation less the cost of its two cuts, which is the potential's less what the bare slabs gain in DFT. Band edges are those of the unstrained bulk crystals in HSE06, plus any spin–orbit shift from r²SCAN in VASP, lined up by the atoms' potentials in each slab's middle, and followed to the interface along any field there.", "check_against_measurements": {"summary": "The valence offsets were compared with published measurements on 103 pairs, whatever face was measured, and the conduction offsets on 40, many of them derived from measured gaps. They were 0.91 and 0.93 eV off (root mean square). Half of the valence offsets were within 0.38 eV, but 19 missed by over 1 eV, and the worst by 3.9 eV. Sorted afterwards, those with a face that is said to be made neutral by a partly filled plane, or with a warning of a field, did no better than predicting no change, and those with a gap of over 6 eV were about 1.2 eV off. The work and the dipole are unchecked. About a fifth of the library was added after this comparison: most of its magnets, ordered alloys and semimetals, every crystal of over 24 atoms, and those with Pr, Nd or a noble gas.", "properties": {"valence offset": {"bar": "missed, with a mean error in a change of 0.92 eV, against a bar of 0.35 and 1.76 for predicting no change", "least_change_taken_as_resolved": "0.95 eV"}, "conduction offset": {"bar": "missed, with a mean error in a change of 0.70 eV, against a bar of 0.35 and 1.42 for predicting no change", "least_change_taken_as_resolved": "0.95 eV"}}}, "known_limit": "Our DFT code often warns that a k-mesh, which is shifted off Γ, lacks the crystal's symmetry. For 107 bulk crystals with that warning, the HSE06 gaps were within 0.1 eV of VASP's. Its effect on the slabs is untested.", "warnings": ["Nothing tests how far the two crystals would react in time, or whether this interface could be grown. Other faces, endings or oxygen contents can give very different values."], "substrate": {"formula": "CaO", "space_group": "Fm-3m", "lattice_lengths_A": [4.793, 4.793, 4.793], "face": "(100)", "cells_in_the_ending": 1, "outer_planes_before_relaxing": "CaO, CaO at 2.4 Å", "on_the_relaxed_bare_face": "each element's outermost atom lies at a depth of 0.0 Å for Ca and 0.0 Å for O", "hse06_gap_eV": 5.31, "r2scan_rvv10_gap_without_spin_orbit_coupling_eV": 4.16, "spin_orbit_coupling_included": false, "bare_ionisation_energy_eV": 5.2, "bare_electron_affinity_eV": -0.12}, "film": {"formula": "CaF2", "space_group": "Fm-3m", "lattice_lengths_A": [5.427, 5.427, 5.427], "face": "(111)", "cells_in_the_ending": 1, "outer_planes_before_relaxing": "F, Ca at 0.8 Å, F at 1.6 Å", "on_the_relaxed_bare_face": "each element's outermost atom lies at a depth of 0.0 Å for F and 0.8 Å for Ca", "note": "The lattice lengths are the unstrained crystal's, and the bare levels the strained film's.", "hse06_gap_eV": 9.49, "r2scan_rvv10_gap_without_spin_orbit_coupling_eV": 7.94, "spin_orbit_coupling_included": false, "bare_ionisation_energy_eV": 9.6, "bare_electron_affinity_eV": 0.11}, "fit": "7 cells of CaF₂(111) on 8 of CaO(100), with [1-21] along [011], in 91.9 Å² and 254 atoms; the film is strained by +2.0% and +0.9% in the plane and −1.4% along its normal", "values": {"valence_offset_eV": -3.83, "conduction_offset_eV": 0.35, "work_of_separation_J_per_m2": 0.7, "shortest_distance_across_A": 2.32, "interface_dipole_eV": 0.58, "alignment": "straddling (type I), with the lower conduction edge in CaO and the higher valence edge in CaO"}, "standard_errors": {}, "definitions": {"valence_offset_eV": "The film's valence edge less the substrate's.", "conduction_offset_eV": "The film's conduction edge less the substrate's.", "work_of_separation_J_per_m2": "The energy to part the interface into two relaxed slabs, with the film still strained.", "shortest_distance_across_A": "The shortest distance between an atom of the substrate and one of the film.", "interface_dipole_eV": "How far joining raises the film's levels against the substrate's, from where a common vacuum level puts them."}, "search": ["the learned potential PET-MAD, with D3's dispersion, relaxed 32 placings, and has a work of separation of 0.91 J/m² for this one", "CaO ends, before relaxing and in one cell of its face, in CaO, CaO at 2.4 Å", "CaF₂ ends, before relaxing and in one cell of its face, in F, Ca at 0.8 Å, F at 1.6 Å"], "other_endings": [], "bonding": "shortest distance across 2.32 Å (F–Ca, the film's atom first); contacts within 1.17 times their covalent radii and 0.7 Å of both atoms' shortest: F–Ca 7.6 per nm² at 2.32–2.58 Å, Ca–O 2.2 per nm² at 2.78 Å, Ca–Ca 1.1 per nm² at 3.45 Å", "structure": {"cell_A": [[-6.778, 0.0, 0.0], [-3.389, -13.557, 0.0], [0.0, 0.0, 50.4]], "symbols": "Ca O Ca O Ca O Ca O Ca O Ca O Ca O Ca O Ca O Ca O Ca O Ca O Ca O Ca O Ca O Ca O Ca O Ca O Ca O Ca O Ca O Ca O Ca O Ca O Ca O Ca O Ca O Ca O Ca O Ca O Ca O Ca O Ca O Ca O Ca O Ca O Ca O Ca O Ca O Ca O Ca O Ca O Ca O Ca O Ca O Ca O Ca O Ca O Ca O Ca O Ca O Ca O Ca O Ca O Ca O Ca O Ca O Ca O Ca O Ca O Ca O Ca O Ca O Ca O F Ca F F Ca F F Ca F F Ca F F Ca F F Ca F F Ca F F Ca F F Ca F F Ca F F Ca F F Ca F F Ca F F Ca F F Ca F F Ca F F Ca F F Ca F F Ca F F Ca F F Ca F F Ca F F Ca F F Ca F F Ca F F Ca F F Ca F F Ca F F Ca F F Ca F F Ca F F Ca F F Ca F F Ca F F Ca F F Ca F F Ca F F Ca F F Ca F F Ca F F Ca F F Ca F", "substrate_atoms": 128, "positions_from_the_learned_potential_A": [[-5.08, -8.48, 7.2], [-6.78, -10.17, 7.24], [-6.78, -10.17, 9.57], [-5.08, -8.47, 9.58], [-5.08, -8.47, 11.96], [-6.78, -10.17, 11.96], [-6.78, -10.17, 14.36], [-5.08, -8.47, 14.36], [-5.08, -8.47, 16.76], [-6.78, -10.17, 16.76], [-6.78, -10.17, 19.15], [-5.08, -8.47, 19.15], [-5.08, -8.47, 21.57], [-6.76, -10.16, 21.5], [-6.78, -10.15, 23.92], [-5.09, -8.43, 23.91], [-5.08, -5.09, 7.2], [-6.78, -6.78, 7.24], [-6.78, -6.78, 9.57], [-5.08, -5.08, 9.58], [-5.08, -5.08, 11.96], [-6.78, -6.78, 11.96], [-6.78, -6.78, 14.36], [-5.08, -5.08, 14.36], [-5.08, -5.08, 16.76], [-6.78, -6.78, 16.76], [-6.78, -6.78, 19.15], [-5.08, -5.08, 19.15], [-5.08, -5.08, 21.56], [-6.78, -6.77, 21.52], [-6.77, -6.73, 23.94], [-5.08, -5.02, 23.86], [-5.08, -1.7, 7.2], [-6.78, -3.39, 7.24], [-6.78, -3.39, 9.57], [-5.08, -1.69, 9.58], [-5.08, -1.69, 11.96], [-6.78, -3.39, 11.96], [-6.78, -3.39, 14.36], [-5.08, -1.69, 14.36], [-5.08, -1.69, 16.76], [-6.78, -3.39, 16.76], [-6.78, -3.39, 19.15], [-5.08, -1.69, 19.15], [-5.08, -1.7, 21.53], [-6.79, -3.38, 21.53], [-6.77, -3.33, 23.94], [-5.06, -1.65, 23.79], [-8.47, -8.48, 7.2], [-3.39, -10.17, 7.24], [-3.39, -10.17, 9.57], [-8.47, -8.47, 9.58], [-8.47, -8.47, 11.96], [-3.39, -10.17, 11.96], [-3.39, -10.17, 14.36], [-8.47, -8.47, 14.36], [-8.47, -8.47, 16.76], [-3.39, -10.17, 16.76], [-3.39, -10.17, 19.15], [-8.47, -8.47, 19.15], [-8.47, -8.48, 21.56], [-3.4, -10.18, 21.53], [-3.38, -10.23, 23.94], [-8.47, -8.54, 23.85], [-1.69, -5.09, 7.2], [-3.39, -6.78, 7.24], [-3.39, -6.78, 9.57], [-1.7, -5.08, 9.58], [-1.69, -5.08, 11.96], [-3.39, -6.78, 11.96], [-3.39, -6.78, 14.36], [-1.69, -5.08, 14.36], [-1.69, -5.08, 16.76], [-3.39, -6.78, 16.76], [-3.39, -6.78, 19.15], [-1.69, -5.08, 19.15], [-1.69, -5.09, 21.57], [-3.39, -6.79, 21.52], [-3.38, -6.83, 23.94], [-1.7, -5.12, 23.92], [-1.69, -1.7, 7.2], [-3.39, -3.39, 7.24], [-3.39, -3.39, 9.57], [-1.7, -1.69, 9.58], [-1.69, -1.69, 11.96], [-3.39, -3.39, 11.96], [-3.39, -3.39, 14.36], [-1.69, -1.69, 14.36], [-1.69, -1.69, 16.76], [-3.39, -3.39, 16.76], [-3.39, -3.39, 19.15], [-1.69, -1.69, 19.15], [-1.7, -1.7, 21.55], [-3.38, -3.39, 21.5], [-3.39, -3.41, 23.92], [-1.71, -1.7, 23.93], [-5.08, -11.86, 7.2], [-3.39, -0.0, 7.24], [-3.39, -0.0, 9.57], [-5.08, -11.86, 9.58], [-5.08, -11.86, 11.96], [-3.39, 0.0, 11.96], [-3.39, 0.0, 14.36], [-5.08, -11.86, 14.36], [-5.08, -11.86, 16.76], [-3.39, 0.0, 16.76], [-3.39, 0.0, 19.15], [-5.08, -11.86, 19.15], [-5.09, -11.85, 21.55], [-6.76, -13.56, 21.48], [-6.78, -13.56, 23.89], [-5.09, -11.85, 23.92], [-8.47, -11.86, 7.2], [-6.78, -0.0, 7.24], [-6.78, -0.0, 9.57], [-8.47, -11.86, 9.58], [-8.47, -11.86, 11.96], [-10.17, -13.56, 11.96], [-10.17, -13.56, 14.36], [-8.47, -11.86, 14.36], [-8.47, -11.86, 16.76], [-10.17, -13.56, 16.76], [-6.78, 0.0, 19.15], [-8.47, -11.86, 19.15], [-8.47, -11.86, 21.53], [-3.41, -13.55, 21.52], [-10.16, -13.55, 23.88], [-8.45, -11.9, 23.79], [-8.79, -13.56, 43.2], [-6.53, -1.94, 42.41], [-4.27, -13.56, 41.65], [-6.52, -1.94, 40.1], [-0.88, -0.0, 39.34], [-5.39, -0.0, 38.58], [-0.87, -0.0, 37.0], [-5.39, -0.0, 36.24], [-6.52, -1.94, 35.49], [-5.39, -0.0, 33.91], [-6.52, -1.94, 33.15], [-0.87, -0.0, 32.4], [-6.52, -1.93, 30.79], [-0.87, -0.0, 30.08], [-5.4, -0.0, 29.3], [-0.8, -0.0, 27.59], [-5.33, -0.01, 27.06], [-6.52, -2.11, 26.16], [-2.01, -1.94, 43.2], [-3.14, -3.88, 42.41], [-4.27, -1.94, 41.65], [-3.13, -3.88, 40.1], [-4.27, -1.94, 39.34], [-2.01, -1.94, 38.58], [-4.26, -1.94, 37.0], [-2.0, -1.94, 36.24], [-3.13, -3.87, 35.49], [-2.0, -1.94, 33.91], [-3.13, -3.87, 33.15], [-4.26, -1.94, 32.4], [-3.11, -3.86, 30.79], [-4.24, -1.94, 30.09], [-1.98, -1.91, 29.22], [-4.27, -1.93, 27.74], [-1.96, -1.93, 26.91], [-3.17, -3.8, 26.22], [-2.01, -5.81, 43.2], [-3.14, -7.75, 42.41], [-4.27, -5.81, 41.65], [-3.13, -7.75, 40.1], [-4.27, -5.81, 39.34], [-2.01, -5.81, 38.58], [-4.26, -5.81, 37.0], [-2.0, -5.81, 36.24], [-3.13, -7.75, 35.49], [-2.0, -5.81, 33.91], [-3.13, -7.75, 33.15], [-4.26, -5.81, 32.4], [-3.12, -7.75, 30.8], [-4.25, -5.82, 30.09], [-1.99, -5.8, 29.28], [-4.25, -5.81, 27.74], [-1.98, -5.76, 26.98], [-3.15, -7.61, 26.2], [-5.4, -3.87, 43.2], [-6.53, -5.81, 42.41], [-7.66, -3.87, 41.65], [-6.52, -5.81, 40.1], [-7.66, -3.88, 39.34], [-5.39, -3.88, 38.58], [-7.65, -3.87, 37.0], [-5.39, -3.87, 36.24], [-6.52, -5.81, 35.49], [-5.39, -3.87, 33.91], [-6.52, -5.81, 33.15], [-7.65, -3.87, 32.4], [-6.51, -5.81, 30.79], [-7.65, -3.87, 30.09], [-5.39, -3.88, 29.31], [-7.63, -3.9, 27.71], [-5.37, -3.94, 27.05], [-6.54, -5.96, 26.2], [-8.79, -9.68, 43.2], [-3.14, -11.62, 42.41], [-4.27, -9.68, 41.65], [-3.13, -11.62, 40.1], [-4.27, -9.69, 39.34], [-8.78, -9.69, 38.58], [-4.26, -9.68, 37.0], [-8.78, -9.68, 36.24], [-3.13, -11.62, 35.49], [-8.77, -9.68, 33.91], [-3.13, -11.62, 33.15], [-4.26, -9.68, 32.4], [-3.13, -11.63, 30.79], [-4.26, -9.69, 30.09], [-8.78, -9.68, 29.31], [-4.24, -9.66, 27.71], [-8.75, -9.63, 27.06], [-3.14, -11.45, 26.15], [-5.4, -7.75, 43.2], [-6.53, -9.69, 42.41], [-7.66, -7.75, 41.65], [-6.52, -9.69, 40.1], [-7.66, -7.75, 39.34], [-5.39, -7.75, 38.58], [-7.65, -7.75, 37.0], [-5.39, -7.75, 36.24], [-6.52, -9.68, 35.49], [-5.39, -7.75, 33.91], [-6.52, -9.68, 33.15], [-7.65, -7.75, 32.4], [-6.5, -9.7, 30.79], [-7.64, -7.74, 30.09], [-5.38, -7.76, 29.28], [-7.64, -7.76, 27.74], [-5.37, -7.8, 26.99], [-6.56, -9.76, 26.21], [-5.4, -11.62, 43.2], [-3.14, -0.0, 42.41], [-7.66, -11.62, 41.65], [-3.13, -0.0, 40.1], [-7.66, -11.62, 39.34], [-5.39, -11.62, 38.58], [-7.65, -11.62, 37.0], [-5.39, -11.62, 36.24], [-3.13, -0.0, 35.49], [-5.39, -11.62, 33.91], [-3.13, -0.0, 33.15], [-7.65, -11.62, 32.4], [-3.11, -0.0, 30.79], [-7.63, -11.62, 30.09], [-5.37, -11.65, 29.21], [-7.67, -11.63, 27.74], [-5.35, -11.64, 26.9], [-3.17, -0.0, 26.21]], "relaxed_positions_A": [[-5.08, -8.48, 7.2], [-6.78, -10.17, 7.24], [-6.78, -10.17, 9.57], [-5.08, -8.47, 9.58], [-5.08, -8.47, 11.96], [-6.78, -10.17, 11.96], [-6.78, -10.17, 14.36], [-5.08, -8.47, 14.36], [-5.08, -8.47, 16.76], [-6.78, -10.17, 16.76], [-6.78, -10.17, 19.15], [-5.08, -8.47, 19.15], [-5.09, -8.46, 21.56], [-6.76, -10.16, 21.53], [-6.79, -10.14, 23.91], [-5.1, -8.42, 23.98], [-5.08, -5.09, 7.2], [-6.78, -6.78, 7.24], [-6.78, -6.78, 9.57], [-5.08, -5.08, 9.58], [-5.08, -5.08, 11.96], [-6.78, -6.78, 11.96], [-6.78, -6.78, 14.36], [-5.08, -5.08, 14.36], [-5.08, -5.08, 16.76], [-6.78, -6.78, 16.76], [-6.78, -6.78, 19.15], [-5.08, -5.08, 19.15], [-5.08, -5.08, 21.55], [-6.78, -6.77, 21.56], [-6.78, -6.72, 23.93], [-5.09, -5.01, 23.89], [-5.08, -1.7, 7.2], [-6.78, -3.39, 7.24], [-6.78, -3.39, 9.57], [-5.08, -1.69, 9.58], [-5.08, -1.69, 11.96], [-6.78, -3.39, 11.96], [-6.78, -3.39, 14.36], [-5.08, -1.69, 14.36], [-5.08, -1.69, 16.76], [-6.78, -3.39, 16.76], [-6.78, -3.39, 19.15], [-5.08, -1.69, 19.15], [-5.07, -1.69, 21.53], [-6.8, -3.38, 21.56], [-6.77, -3.32, 23.93], [-5.06, -1.65, 23.81], [-8.47, -8.48, 7.2], [-3.39, -10.17, 7.24], [-3.39, -10.17, 9.57], [-8.47, -8.47, 9.58], [-8.47, -8.47, 11.96], [-3.39, -10.17, 11.96], [-3.39, -10.17, 14.36], [-8.47, -8.47, 14.36], [-8.47, -8.47, 16.76], [-3.39, -10.17, 16.76], [-3.39, -10.17, 19.15], [-8.47, -8.47, 19.15], [-8.47, -8.48, 21.55], [-3.41, -10.18, 21.56], [-3.38, -10.23, 23.93], [-8.47, -8.54, 23.89], [-1.69, -5.09, 7.2], [-3.39, -6.78, 7.24], [-3.39, -6.78, 9.57], [-1.7, -5.08, 9.58], [-1.69, -5.08, 11.96], [-3.39, -6.78, 11.96], [-3.39, -6.78, 14.36], [-1.69, -5.08, 14.36], [-1.69, -5.08, 16.76], [-3.39, -6.78, 16.76], [-3.39, -6.78, 19.15], [-1.69, -5.08, 19.15], [-1.7, -5.09, 21.56], [-3.39, -6.79, 21.56], [-3.39, -6.84, 23.93], [-1.71, -5.13, 23.98], [-1.69, -1.7, 7.2], [-3.39, -3.39, 7.24], [-3.39, -3.39, 9.57], [-1.7, -1.69, 9.58], [-1.69, -1.69, 11.96], [-3.39, -3.39, 11.96], [-3.39, -3.39, 14.36], [-1.69, -1.69, 14.36], [-1.69, -1.69, 16.76], [-3.39, -3.39, 16.76], [-3.39, -3.39, 19.15], [-1.69, -1.69, 19.15], [-1.71, -1.7, 21.54], [-3.37, -3.39, 21.53], [-3.4, -3.42, 23.91], [-1.72, -1.71, 24.02], [-5.08, -11.86, 7.2], [-3.39, -0.0, 7.24], [-3.39, -0.0, 9.57], [-5.08, -11.86, 9.58], [-5.08, -11.86, 11.96], [-3.39, 0.0, 11.96], [-3.39, 0.0, 14.36], [-5.08, -11.86, 14.36], [-5.08, -11.86, 16.76], [-3.39, 0.0, 16.76], [-3.39, 0.0, 19.15], [-5.08, -11.86, 19.15], [-5.1, -11.86, 21.54], [-6.75, -13.56, 21.52], [-6.79, -13.56, 23.89], [-5.11, -11.85, 24.01], [-8.47, -11.86, 7.2], [-6.78, -0.0, 7.24], [-6.78, -0.0, 9.57], [-8.47, -11.86, 9.58], [-8.47, -11.86, 11.96], [-10.17, -13.56, 11.96], [-10.17, -13.56, 14.36], [-8.47, -11.86, 14.36], [-8.47, -11.86, 16.76], [-10.17, -13.56, 16.76], [-6.78, 0.0, 19.15], [-8.47, -11.86, 19.15], [-8.46, -11.86, 21.53], [-3.42, -13.56, 21.56], [-10.16, -13.56, 23.87], [-8.45, -11.9, 23.81], [-8.78, -13.56, 43.11], [-6.52, -1.94, 42.33], [-4.26, -13.56, 41.57], [-6.52, -1.94, 40.02], [-0.87, -0.0, 39.26], [-5.39, -0.0, 38.5], [-0.86, -0.0, 36.92], [-5.38, -0.0, 36.16], [-6.51, -1.94, 35.41], [-5.38, -0.0, 33.83], [-6.51, -1.94, 33.07], [-0.86, -0.0, 32.32], [-6.51, -1.94, 30.75], [-0.87, -0.0, 29.97], [-5.39, -0.0, 29.26], [-0.8, -0.0, 27.56], [-5.33, -0.0, 27.0], [-6.5, -2.08, 26.17], [-2.0, -1.94, 43.11], [-3.13, -3.88, 42.33], [-4.26, -1.94, 41.57], [-3.13, -3.88, 40.02], [-4.26, -1.94, 39.26], [-2.0, -1.94, 38.5], [-4.25, -1.94, 36.92], [-1.99, -1.94, 36.16], [-3.12, -3.88, 35.41], [-1.99, -1.94, 33.83], [-3.12, -3.88, 33.07], [-4.25, -1.94, 32.32], [-3.11, -3.87, 30.74], [-4.23, -1.94, 29.99], [-1.97, -1.92, 29.17], [-4.26, -1.93, 27.7], [-1.94, -1.91, 26.78], [-3.17, -3.79, 26.21], [-2.0, -5.81, 43.11], [-3.13, -7.75, 42.33], [-4.26, -5.81, 41.57], [-3.13, -7.75, 40.02], [-4.26, -5.81, 39.26], [-2.0, -5.81, 38.5], [-4.25, -5.81, 36.92], [-1.99, -5.81, 36.16], [-3.12, -7.75, 35.41], [-1.99, -5.81, 33.83], [-3.12, -7.75, 33.07], [-4.25, -5.81, 32.32], [-3.11, -7.75, 30.75], [-4.24, -5.83, 29.99], [-1.98, -5.8, 29.22], [-4.24, -5.8, 27.69], [-1.96, -5.74, 26.88], [-3.14, -7.61, 26.2], [-5.39, -3.87, 43.11], [-6.52, -5.81, 42.33], [-7.65, -3.87, 41.57], [-6.52, -5.81, 40.02], [-7.65, -3.88, 39.26], [-5.39, -3.88, 38.5], [-7.64, -3.88, 36.92], [-5.38, -3.88, 36.16], [-6.51, -5.81, 35.41], [-5.38, -3.88, 33.83], [-6.51, -5.81, 33.07], [-7.64, -3.88, 32.32], [-6.5, -5.81, 30.75], [-7.64, -3.86, 29.98], [-5.38, -3.88, 29.26], [-7.62, -3.9, 27.65], [-5.35, -3.94, 26.98], [-6.53, -5.96, 26.2], [-8.78, -9.68, 43.11], [-3.13, -11.62, 42.33], [-4.26, -9.68, 41.57], [-3.13, -11.62, 40.02], [-4.26, -9.69, 39.26], [-8.78, -9.69, 38.5], [-4.25, -9.69, 36.92], [-8.77, -9.69, 36.16], [-3.12, -11.62, 35.41], [-8.77, -9.69, 33.83], [-3.12, -11.62, 33.07], [-4.25, -9.69, 32.32], [-3.12, -11.63, 30.75], [-4.25, -9.7, 29.98], [-8.77, -9.68, 29.26], [-4.23, -9.66, 27.65], [-8.74, -9.62, 26.98], [-3.11, -11.48, 26.17], [-5.39, -7.75, 43.11], [-6.52, -9.69, 42.33], [-7.65, -7.75, 41.57], [-6.52, -9.69, 40.02], [-7.65, -7.75, 39.26], [-5.39, -7.75, 38.5], [-7.64, -7.75, 36.92], [-5.38, -7.75, 36.16], [-6.51, -9.69, 35.41], [-5.38, -7.75, 33.83], [-6.51, -9.69, 33.07], [-7.64, -7.75, 32.32], [-6.5, -9.7, 30.74], [-7.63, -7.73, 29.99], [-5.37, -7.76, 29.22], [-7.63, -7.76, 27.69], [-5.35, -7.83, 26.88], [-6.56, -9.78, 26.21], [-5.39, -11.62, 43.11], [-3.13, -0.0, 42.33], [-7.65, -11.62, 41.57], [-3.13, -0.0, 40.02], [-7.65, -11.62, 39.26], [-5.39, -11.62, 38.5], [-7.64, -11.62, 36.92], [-5.38, -11.62, 36.16], [-3.12, -0.0, 35.41], [-5.38, -11.62, 33.83], [-3.12, -0.0, 33.07], [-7.64, -11.62, 32.32], [-3.11, -0.0, 30.74], [-7.62, -11.62, 29.99], [-5.36, -11.64, 29.17], [-7.66, -11.63, 27.7], [-5.33, -11.65, 26.78], [-3.17, -0.0, 26.2]], "largest_force_eV_per_A": 0.031}, "run_times": ["structure search with the learned potential PET-MAD and D3 (254 atoms): 461 s on 16 vCPUs (AMD EPYC).", "r²SCAN+rVV10 potentials and edges of a bulk crystal in our DFT code, 2 runs (2 to 3 atoms): 4 to 9 s each on 16 vCPUs (AMD EPYC, Intel Xeon).", "HSE06 band edges of a bulk crystal in our DFT code, 2 runs (2 to 3 atoms): 5 to 9 s each on 16 vCPUs (AMD EPYC, Intel Xeon).", "r²SCAN+rVV10 relaxation of a slab in our DFT code, 3 runs (126 to 254 atoms): 71 to 1,507 s each on 16 vCPUs (AMD EPYC).", "r²SCAN+rVV10 single point of a slab in our DFT code, 3 runs (126 to 254 atoms): 64 to 386 s each on 16 vCPUs (AMD EPYC)."]}